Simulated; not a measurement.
{"property": "local vibrational modes of a defect", "host": "cubic BN", "formula": "BN", "defect": "N on a site of B", "symbol": "N_B", "charge": "0", "space_group_of_the_host": "F-43m", "series": ["Local modes of an atom on a site of B in cubic BN", "Local modes of N_B in cubic BN, by charge", "Local modes of N_B(0) across hosts"], "method": "Every value is calculated by DFT, and not measured, in the plane-wave PAW program VASP 6.6.1, and is in the meta-GGA r²SCAN unless it's under another method's name. The cell has 96 sites, on the lattice of r²SCAN in our DFT code, with one mean-value k-point, a cutoff of 500 eV and the PAW files B_GW and N_GW_new. Each run began with a rough one in PBEsol. The form and spin that it starts from were the lowest at this charge in HSE06, in a search of many sites, shapes and spins in our DFT code, in which this charge is stable for some Fermi levels. That leaves out states whose carrier spreads into the host's bands. Such a search misses a lower form in about 4% of cases. r²SCAN relaxed that start, and moved the light atom (N#1) by ±0.02 Å along three axes. The other force constants began as the perfect supercell's in r²SCAN, with guessed springs for new bonds. Those that a local mode needs were then calculated, by further moves along it, until at least 95% of it lay along calculated moves. That analysis is by our own code. To compare methods, the screened hybrid HSE06 and the GGAs PBEsol and RPBE were each set to relax the defect in that cell, and to move one light atom there along its stiffest axis. All keep that one lattice. Each method's own would change its values. There is no dispersion term, spin–orbit coupling, temperature or zero-point expansion of the lattice.", "lab_check": "For modes of heavier atoms, r²SCAN passed a check against 45 measured lines in semiconductors, with none in an oxide. It found no mode for one. Its harmonic values of the rest were 2.0% off on average and 9% at worst, and its changes between defects in one host were 8% off, with the right sign in 269 of the 270 that were over 3%. HSE06 was about 2% off, and PBEsol and RPBE 3 to 4% too low. Over both H and heavier atoms, 45 isotope shifts were 4.6% off. Most of the measured lines were read in abstracts, reviews and tables, and no mode in a gap of the host's bands was among them.", "known_error": "In 95 defects in oxides, nitrides and other crystals with wide gaps, a cell of about twice this size changed local modes by 0.5% on average and 2.6% at most, but for one that relaxed otherwise. A 2×2×2 k-mesh changed those of about 120 defects by 0.2% on average and 3% at most. Harder PAW files at 950 eV changed 115 defects' modes by 0.5% on average and 7% at most. Moving every atom changed three defects' by at most 0.2%. A mode near a band's edge can count as local in one cell and not in another, and one can be missed if it's weakly localised, above all in a gap, or if it lies mostly on a displaced neighbour. Under 1,000 cm⁻¹ HSE06's values, which come from its forces, are now and then rough. ", "definitions": "A local mode here lies outside the perfect crystal's phonon bands (over 1% above their top, or in a gap and 2.5% clear of them), and has at least 30% of its kinetic energy on the light atoms and their neighbours. The defect's other atoms may have modes of their own, which are given apart, and only where they were calculated and lie over 2% above the bands. The point group is that of the atoms within about 3 Å of the defect, to 0.05 Å. Modes that it makes degenerate are given as one, at their mean, since the cell's shape and its k-points can split them, and can lower the point group too. Wavenumbers are harmonic unless they're called anharmonic, and are for each element's commonest isotope. Whether a mode shows in infrared absorption or Raman scattering isn't calculated. A light atom's force constants and own wavenumbers are with every other atom held, along its three principal axes, and aren't lines of a spectrum. Its quartiles are those of the wavenumbers among which its kinetic energy along that axis is shared once all atoms move. Inside the host's bands these are rough, since they rest mostly on the perfect crystal's force constants, and are no sharp lines. A small v is a vacancy.", "structure_in_r²SCAN": {"shape": "One N lies 0.46 Å from a 4-fold site of B, with 3 N at 1.44 Å.", "point_group": "C3v", "atoms_Å": {"N#1": "0.000 0.000 0.000", "N#2": "-0.658 1.091 -0.664", "N#3": "-0.657 -0.665 1.093", "N#4": "1.099 -0.664 -0.660"}, "largest_force_left_eV/Å": 0.005}, "electrons_in_r²SCAN": {"net_spin_μB": 0, "least_gap_within_one_spin_at_the_k_point_eV": 2.99, "energies_of_other_net_spins_above_it_unrelaxed_eV": {"2 μB": 2.6}}, "top_of_the_host's_phonon_bands_in_r²SCAN": "1312 cm⁻¹, from the force constants of a perfect cell of 216 sites. Those lack the long-range field of the longest longitudinal optical waves, which may lie higher, or in a gap. Without that field a gap among the optical bands can also close, and a mode in it then isn't listed.", "local_modes": "In r²SCAN none was found about N#1, whose motion is shared among the host's own modes, or only weakly localised.", "light_atoms_in_r²SCAN": [{"atom": "N#1", "neighbours_Å": {"N#2": 1.437, "N#3": 1.438, "N#4": 1.444}, "principal_axes": [{"axis": "-0.08 0.74 -0.67", "force_constant_eV/Å²": 49.5, "own_wavenumber_cm⁻¹": 981, "quartiles_cm⁻¹": [670, 1110, 1170]}, {"axis": "0.83 -0.33 -0.46", "force_constant_eV/Å²": 48.7, "own_wavenumber_cm⁻¹": 972, "quartiles_cm⁻¹": [650, 1110, 1180]}, {"axis": "-0.56 -0.59 -0.58", "force_constant_eV/Å²": 13.6, "own_wavenumber_cm⁻¹": 513, "quartiles_cm⁻¹": [360, 360, 510]}]}], "own_wavenumber_of_N#1_along_its_stiffest_axis": {"by_method_cm⁻¹": {"r²SCAN": 981, "HSE06": 1023, "PBEsol": 984, "RPBE": 973}, "methods'_range_as_%_of_their_mean": 5.1}, "bonds_by_method_Å": {"mean from N#1 to N#2, N#3 and N#4": {"r²SCAN": 1.44, "HSE06": 1.431, "PBEsol": 1.434, "RPBE": 1.441}}, "host_crystal": {"primitive_cell_Å": ["1.8049 -1.8049 0.0000", "-1.8049 0.0000 -1.8049", "1.8049 1.8049 0.0000"], "supercell_matrices": {"96 sites": [[2, -2, 0], [4, 3, 3], [-2, 1, 3]]}}, "run_times": ["r²SCAN relaxation, force constants and local modes, in VASP, in the small cell (96 atoms): 610 s on 16 vCPUs (AMD EPYC).", "HSE06 relaxation and displacements, in VASP, in the small cell (96 atoms): 838 s on 16 vCPUs (Intel Xeon).", "PBEsol relaxation and displacements, in VASP, in the small cell (96 atoms): 321 s on 16 vCPUs (AMD EPYC).", "RPBE relaxation and displacements, in VASP, in the small cell (96 atoms): 188 s on 16 vCPUs (Intel Xeon).", "r²SCAN single point at another spin, in VASP, in the small cell (96 atoms): 96 s on 16 vCPUs (AMD EPYC)."]}